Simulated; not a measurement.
{"material": "amorphous Sr₅₂Si₃₆Ta₁₂ oxynitride with 15% N", "family": "silicate, aluminate and oxynitride glasses", "design": {"Al": 0, "Mg": 0, "Sr": 52, "La": 0, "Y": 0, "Sc": 0, "Ta": 12, "Ti": 0, "nitrogen": 15}, "nominal_atomic_percent": {"Sr": 21.38, "Si": 14.8, "Ta": 4.93, "O": 50.06, "N": 8.83}, "method": "One small cell of this glass, which a learned potential quenched from the melt. r²SCAN in the DFT code relaxed the atoms without spin, in a cell whose volume the potential had set, and HSE06 was run on the result. A gap lies between a cell's highest filled and lowest empty levels at Γ, so tail and defect states count. The formation energy is from the elements' crystals and O₂ and N₂ molecules, with no correction. The quench is many orders of magnitude faster than any real melt's, and the glass has no hydrogen or pores, so a deposited film may be denser or lighter. This composition may crystallise, unmix or lose nitrogen when it is really melted.", "check_against_measurements": "None of these values has been checked against measurements.", "atoms_in_the_cell": {"N": 7, "O": 40, "Si": 13, "Sr": 17, "Ta": 3}, "shows_crystalline_order": false, "formation_energy_ev_per_atom": -2.829, "r2scan_gap_ev": 3.472, "hse06_gap_ev": 4.335, "relaxation": {"converged": true, "steps": 8, "energy_change_ev": -0.178, "largest_force_left_ev_per_angstrom": 0.073}, "structure_from_the_learned_potential": {"cubic_cell_side_angstrom": 10.745, "positions_angstrom": {"N": [[5.398, 1.806, 7.888], [10.373, 3.49, 3.51], [0.214, 7.621, 5.08], [7.483, 3.171, 3.464], [8.357, 8.195, 6.734], [1.842, 5.26, 4.021], [0.466, 10.685, 6.133]], "O": [[7.378, 8.617, 2.448], [8.406, 1.767, 8.944], [6.265, 9.028, 5.231], [6.076, 1.975, 1.354], [5.73, 8.513, 7.709], [2.721, 5.023, 10.14], [1.868, 7.759, 9.667], [8.573, 5.589, 2.956], [6.268, 6.458, 6.122], [7.651, 3.487, 6.158], [2.609, 6.826, 6.187], [8.995, 9.652, 4.518], [5.332, 10.385, 3.053], [8.076, 0.633, 2.416], [2.3, 1.659, 7.592], [0.068, 8.651, 8.022], [3.294, 3.075, 1.041], [1.288, 2.597, 5.349], [7.166, 1.02, 5.001], [8.26, 5.282, 9.989], [0.339, 5.024, 5.944], [10.307, 3.624, 9.568], [4.218, 5.619, 1.547], [8.707, 3.072, 1.412], [1.904, 0.485, 3.226], [4.38, 9.812, 9.599], [10.584, 5.253, 0.793], [2.53, 10.71, 0.734], [3.696, 0.819, 5.478], [7.008, 9.914, 9.602], [5.279, 2.963, 5.019], [10.621, 6.088, 8.969], [10.117, 8.153, 10.604], [5.611, 7.609, 10.206], [2.284, 8.703, 2.459], [3.693, 4.133, 6.957], [0.077, 1.105, 9.9], [10.588, 2.274, 7.459], [5.26, 4.255, 10.252], [0.021, 10.107, 1.889]], "Si": [[0.791, 4.024, 4.585], [8.908, 4.002, 2.864], [5.751, 8.973, 9.314], [1.646, 10.174, 1.997], [3.909, 4.462, 0.401], [0.262, 7.68, 9.341], [9.96, 2.102, 8.974], [7.461, 2.129, 2.09], [9.838, 5.151, 10.125], [0.998, 1.473, 6.575], [6.924, 2.66, 4.985], [1.331, 6.339, 5.284], [6.699, 7.988, 6.444]], "Sr": [[2.646, 9.49, 4.923], [1.88, 6.477, 1.336], [6.934, 3.759, 8.516], [6.697, 5.946, 0.931], [8.635, 5.691, 5.595], [9.01, 10.317, 0.121], [10.233, 0.896, 3.848], [4.47, 8.965, 1.291], [4.357, 5.358, 4.94], [4.689, 1.511, 10.254], [1.934, 10.247, 9.149], [9.706, 7.871, 2.62], [7.242, 0.251, 7.377], [3.875, 6.596, 8.536], [4.049, 1.712, 3.088], [0.782, 2.877, 1.035], [1.504, 4.268, 8.054]], "Ta": [[4.114, 2.243, 6.663], [10.062, 8.934, 6.143], [7.054, 9.987, 3.696]]}}, "structure_relaxed_by_dft": {"cubic_cell_side_angstrom": 10.745, "positions_angstrom": {"N": [[5.371, 1.788, 7.901], [10.361, 3.493, 3.521], [0.211, 7.616, 5.068], [7.481, 3.208, 3.474], [8.375, 8.132, 6.702], [1.851, 5.265, 4.052], [0.507, 10.674, 6.132]], "O": [[7.488, 8.684, 2.375], [8.403, 1.779, 8.96], [6.339, 8.962, 5.146], [6.084, 1.994, 1.36], [5.747, 8.582, 7.641], [2.722, 4.996, 10.124], [1.85, 7.763, 9.729], [8.589, 5.622, 2.925], [6.238, 6.454, 6.141], [7.645, 3.449, 6.183], [2.554, 6.798, 6.261], [9.008, 9.665, 4.557], [5.338, 10.308, 2.972], [8.073, 0.66, 2.43], [2.306, 1.67, 7.604], [0.051, 8.633, 8.057], [3.32, 3.118, 1.088], [1.289, 2.623, 5.378], [7.084, 1.027, 4.959], [8.292, 5.229, 9.979], [0.297, 5.029, 5.951], [10.361, 3.589, 9.589], [4.225, 5.705, 1.471], [8.708, 3.092, 1.416], [1.934, 0.518, 3.223], [4.326, 9.766, 9.542], [10.605, 5.188, 0.822], [2.568, 10.737, 0.736], [3.781, 0.786, 5.477], [6.956, 9.968, 9.583], [5.264, 2.999, 5.051], [10.643, 6.076, 9.021], [10.117, 8.118, 10.668], [5.621, 7.618, 10.128], [2.205, 8.718, 2.43], [3.691, 4.122, 7.0], [0.058, 1.072, 9.908], [10.566, 2.247, 7.463], [5.276, 4.253, 10.262], [0.032, 10.221, 1.85]], "Si": [[0.771, 4.035, 4.597], [8.918, 4.035, 2.846], [5.734, 8.994, 9.259], [1.651, 10.227, 1.99], [3.922, 4.482, 0.388], [0.246, 7.671, 9.388], [9.959, 2.09, 8.989], [7.468, 2.16, 2.097], [9.865, 5.105, 10.144], [0.998, 1.473, 6.588], [6.905, 2.666, 4.987], [1.305, 6.326, 5.323], [6.715, 7.978, 6.417]], "Sr": [[2.656, 9.56, 4.921], [1.855, 6.423, 1.361], [6.906, 3.752, 8.529], [6.729, 5.955, 0.871], [8.597, 5.669, 5.594], [8.946, 10.304, 0.148], [10.239, 0.906, 3.882], [4.384, 8.909, 1.207], [4.331, 5.339, 5.016], [4.703, 1.468, 10.282], [1.895, 10.23, 9.136], [9.779, 7.921, 2.63], [7.242, 0.292, 7.343], [3.822, 6.622, 8.567], [4.125, 1.689, 3.127], [0.825, 2.799, 1.025], [1.51, 4.261, 8.032]], "Ta": [[4.112, 2.227, 6.665], [10.049, 8.923, 6.138], [7.062, 9.991, 3.642]]}}, "run_times": ["a learned potential's quench at 7 K/ps in LAMMPS, 4 melts to a run, 4 runs (398 to 404 atoms): 4,864 to 5,035 s each on 4 vCPUs (AMD EPYC).", "a learned potential's quench of 6 small cells in LAMMPS (80 atoms): 315 s on 4 vCPUs (AMD EPYC).", "r²SCAN relaxation, 6 runs (77 to 81 atoms): 35 to 94 s each on 16 vCPUs (AMD EPYC, Intel Xeon).", "r²SCAN single point, 6 runs (77 to 81 atoms): 10 to 16 s each on 16 vCPUs (AMD EPYC, Intel Xeon).", "HSE06 single point, 6 runs (77 to 81 atoms): 17 to 32 s each on 16 vCPUs (AMD EPYC, Intel Xeon)."]}